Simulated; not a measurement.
{"material": "R-3m RbLuS₂(0001) on Cmcm Ta₃N₅(001)", "family": "junctions of semiconductors and insulators", "design": {"substrate": "Ta3N5", "film": "RbLuS2", "fit": 1}, "method": "One abrupt interface between two stoichiometric slabs in vacuum, at 0 K, with the film strained to the substrate. Indices are on the axes of each space group's standard setting. Each crystal was relaxed beforehand in r²SCAN+rVV10 in VASP. The learned potential PET-MAD ranked its faces and endings, and with D3 chose the arrangement, and but for magnetic metals and some other magnets set the film's thinning and inner displacements and each slab's far face, which DFT holds as they are. r²SCAN+rVV10 in our DFT code (PAW, 480 eV, dipole correction) relaxed up to 6 Å on each side of the interface, and the same atoms of each slab alone, for up to three pairs of endings. The values are those of the pair with the highest work of separation less the cost of its two cuts, which is the potential's less what the bare slabs gain in DFT. Band edges are those of the unstrained bulk crystals in HSE06, plus any spin–orbit shift from r²SCAN in VASP, lined up by the atoms' potentials in each slab's middle, and followed to the interface along any field there.", "check_against_measurements": {"summary": "The valence offsets were compared with published measurements on 103 pairs, whatever face was measured, and the conduction offsets on 40, many of them derived from measured gaps. They were 0.91 and 0.93 eV off (root mean square). Half of the valence offsets were within 0.38 eV, but 19 missed by over 1 eV, and the worst by 3.9 eV. Sorted afterwards, those with a face that is said to be made neutral by a partly filled plane, or with a warning of a field, did no better than predicting no change, and those with a gap of over 6 eV were about 1.2 eV off. The work and the dipole are unchecked. About a fifth of the library was added after this comparison: most of its magnets, ordered alloys and semimetals, every crystal of over 24 atoms, and those with Pr, Nd or a noble gas.", "properties": {"valence offset": {"bar": "missed, with a mean error in a change of 0.92 eV, against a bar of 0.35 and 1.76 for predicting no change", "least_change_taken_as_resolved": "0.95 eV"}, "conduction offset": {"bar": "missed, with a mean error in a change of 0.70 eV, against a bar of 0.35 and 1.42 for predicting no change", "least_change_taken_as_resolved": "0.95 eV"}}}, "known_limit": "Where our DFT code holds a lanthanide's 4f shell in the core, it uses pslibrary's PAW files with an added f projector. That projector was set by agreement with VASP, so a repeat in VASP isn't wholly independent. Our DFT code often warns that a k-mesh, which is shifted off Γ, lacks the crystal's symmetry. For 107 bulk crystals with that warning, the HSE06 gaps were within 0.1 eV of VASP's. Its effect on the slabs is untested.", "warnings": ["The 4f electrons of Lu are held in the core, as for a trivalent atom, by pslibrary's PAW files with an added f projector that was set by agreement with VASP.", "Nothing tests how far the two crystals would react in time, or whether this interface could be grown. Other faces, endings or oxygen contents can give very different values."], "caution": "Some of these results are doubtful; see the notes after them.", "substrate": {"formula": "Ta3N5", "space_group": "Cmcm", "lattice_lengths_A": [3.874, 10.24, 10.272], "face": "(001)", "cells_in_the_ending": 1, "outer_planes_before_relaxing": "TaN, N at 0.6 Å, TaN at 2.0 Å", "on_the_relaxed_bare_face": "each element's outermost atom lies at a depth of 0.0 Å for N and 0.2 Å for Ta", "hse06_gap_eV": 2.24, "r2scan_rvv10_gap_without_spin_orbit_coupling_eV": 1.58, "spin_orbit_coupling_included": true, "bare_ionisation_energy_eV": 5.39, "bare_electron_affinity_eV": 3.15}, "film": {"formula": "RbLuS2", "space_group": "R-3m", "lattice_lengths_A": [3.949, 3.949, 22.801], "face": "(0001)", "cells_in_the_ending": 2, "outer_planes_before_relaxing": "Rb, S₂ at 2.4 Å", "on_the_relaxed_bare_face": "each element's outermost atom lies at a depth of 0.0 Å for Rb, 2.0 Å for S and 3.5 Å for Lu", "note": "The lattice lengths are the unstrained crystal's, and the bare levels the strained film's.", "hse06_gap_eV": 3.23, "r2scan_rvv10_gap_without_spin_orbit_coupling_eV": 2.69, "spin_orbit_coupling_included": true, "bare_ionisation_energy_eV": 1.76, "bare_electron_affinity_eV": -1.48}, "fit": "6 cells of RbLuS₂(0001) on 4 of Ta₃N₅(001), with [11-20] along [100], in 79.3 Å² and 232 atoms; the film is strained by −0.2% and −1.9% in the plane and +1.1% along its normal", "values": {"valence_offset_eV": 1.95, "conduction_offset_eV": 2.95, "work_of_separation_J_per_m2": 0.26, "shortest_distance_across_A": 3.25, "interface_dipole_eV": -1.68, "alignment": "staggered (type II), with the lower conduction edge in Ta₃N₅ and the higher valence edge in RbLuS₂"}, "standard_errors": {"valence_offset_eV": 0.2, "conduction_offset_eV": 0.2, "interface_dipole_eV": 0.2}, "definitions": {"valence_offset_eV": "The film's valence edge less the substrate's.", "conduction_offset_eV": "The film's conduction edge less the substrate's.", "work_of_separation_J_per_m2": "The energy to part the interface into two relaxed slabs, with the film still strained.", "shortest_distance_across_A": "The shortest distance between an atom of the substrate and one of the film.", "interface_dipole_eV": "How far joining raises the film's levels against the substrate's, from where a common vacuum level puts them.", "standard_errors": "Rough allowances for tied endings, a field in a slab, charge in r²SCAN's bands or a semimetal's gap on the k-mesh. They aren't statistical, and leave out the method's own error."}, "search": ["the learned potential PET-MAD, with D3's dispersion, relaxed 32 placings, and has a work of separation of 0.38 J/m² for this one", "Ta₃N₅ ends, before relaxing and in one cell of its face, in TaN, N at 0.6 Å, TaN at 2.0 Å", "RbLuS₂(0001) is made neutral by a partly filled outer plane, and ends, before relaxing and in 2 cells of its face, in Rb, S₂ at 2.4 Å"], "other_endings": [], "bonding": "shortest distance across 3.25 Å (Rb–N, the film's atom first); contacts within 1.17 times their covalent radii and 0.7 Å of both atoms' shortest: Rb–N 2.5 per nm² at 3.25–3.26 Å, Rb–Ta 3.8 per nm² at 3.35–3.81 Å", "structure": {"cell_A": [[3.874, 0.0, 0.0], [0.0, 20.481, 0.0], [0.0, 0.0, 64.0]], "symbols": "Ta N N Ta N N N Ta Ta N N Ta N N N Ta Ta N N Ta N N N Ta Ta N N Ta N N N Ta Ta N N Ta N N N Ta Ta N N Ta N N N Ta Ta N N Ta N N N Ta Ta N N Ta N N N Ta Ta N N Ta N N N Ta Ta N N Ta N N N Ta Ta N N Ta N N N Ta Ta N N Ta N N N Ta Ta N N Ta N N N Ta Ta N N Ta N N N Ta Ta N N Ta N N N Ta Ta N N Ta N N N Ta Ta N N Ta N N N Ta Ta N N Ta N N N Ta Ta N N Ta N N N Ta Ta N N Ta N N N Ta Rb S S Lu Lu S S Rb Rb S S Lu Lu S S Rb Rb S S Lu Lu S S Rb Rb S S Lu Lu S S Rb Rb S S Lu Lu S S Rb Rb S S Lu Lu S S Rb Rb S S Lu Lu S S Rb Rb S S Lu Lu S S Rb Rb S S Lu Lu S S Rb", "substrate_atoms": 160, "positions_from_the_learned_potential_A": [[3.87, 11.7, 7.45], [1.93, 12.26, 7.19], [1.94, 15.06, 7.91], [1.94, 13.48, 9.01], [3.87, 12.75, 9.12], [1.94, 14.9, 10.52], [1.94, 12.23, 10.92], [0.0, 11.62, 11.12], [1.94, 13.99, 12.33], [0.0, 13.4, 12.47], [0.0, 10.72, 12.94], [0.0, 12.26, 14.29], [1.94, 12.93, 14.29], [0.0, 10.72, 15.63], [0.0, 13.4, 16.1], [1.94, 13.99, 16.24], [3.87, 11.61, 17.47], [1.94, 12.2, 17.61], [1.94, 14.88, 18.08], [1.94, 13.34, 19.42], [0.0, 12.67, 19.42], [1.94, 14.88, 20.77], [1.94, 12.2, 21.23], [3.87, 11.61, 21.37], [1.94, 13.99, 22.61], [0.0, 13.4, 22.75], [0.0, 10.72, 23.21], [0.0, 12.26, 24.56], [1.94, 12.93, 24.56], [0.0, 10.72, 25.9], [0.0, 13.4, 26.37], [1.94, 13.99, 26.51], [0.0, 11.64, 27.71], [1.94, 12.23, 27.93], [1.94, 14.9, 28.35], [1.94, 13.52, 29.82], [0.0, 12.74, 29.77], [1.94, 15.0, 31.04], [1.94, 12.18, 31.8], [0.0, 11.66, 31.42], [1.93, 16.82, 7.45], [3.87, 17.38, 7.19], [3.87, 20.18, 7.91], [3.87, 18.6, 9.01], [1.94, 17.87, 9.12], [0.0, 20.02, 10.52], [3.87, 17.35, 10.92], [1.94, 16.74, 11.12], [0.0, 19.11, 12.33], [1.94, 18.52, 12.47], [1.94, 15.84, 12.94], [1.94, 17.38, 14.29], [0.0, 18.05, 14.29], [1.94, 15.84, 15.63], [1.94, 18.52, 16.1], [0.0, 19.11, 16.24], [1.94, 16.73, 17.47], [0.0, 17.32, 17.61], [3.87, 20.0, 18.08], [3.87, 18.46, 19.42], [1.94, 17.79, 19.42], [3.87, 20.0, 20.77], [0.0, 17.32, 21.23], [1.94, 16.73, 21.37], [0.0, 19.11, 22.61], [1.94, 18.52, 22.75], [1.94, 15.84, 23.21], [1.94, 17.38, 24.56], [0.0, 18.05, 24.56], [1.94, 15.84, 25.9], [1.94, 18.52, 26.37], [0.0, 19.11, 26.51], [1.94, 16.76, 27.71], [3.87, 17.35, 27.93], [0.01, 20.03, 28.34], [0.0, 18.65, 29.84], [1.94, 17.88, 29.74], [0.0, 20.14, 31.05], [0.0, 17.34, 31.72], [1.94, 16.82, 31.38], [3.87, 1.46, 7.45], [1.93, 2.02, 7.19], [1.94, 4.82, 7.91], [1.94, 3.24, 9.01], [3.87, 2.51, 9.12], [1.94, 4.66, 10.52], [1.94, 1.99, 10.92], [0.0, 1.38, 11.12], [1.94, 3.75, 12.33], [0.0, 3.16, 12.47], [0.0, 0.48, 12.94], [0.0, 2.02, 14.29], [1.94, 2.69, 14.29], [0.0, 0.48, 15.63], [0.0, 3.16, 16.1], [1.94, 3.75, 16.24], [3.87, 1.37, 17.47], [1.94, 1.96, 17.61], [1.94, 4.64, 18.08], [1.94, 3.1, 19.42], [0.0, 2.43, 19.42], [1.94, 4.64, 20.77], [1.94, 1.96, 21.23], [3.87, 1.37, 21.37], [1.94, 3.75, 22.61], [0.0, 3.16, 22.75], [0.0, 0.48, 23.21], [0.0, 2.02, 24.56], [1.94, 2.69, 24.56], [0.0, 0.48, 25.9], [0.0, 3.16, 26.37], [1.94, 3.75, 26.51], [0.01, 1.39, 27.7], [1.94, 1.98, 27.9], [1.95, 4.67, 28.32], [1.94, 3.26, 29.77], [0.01, 2.51, 29.69], [1.93, 4.75, 30.95], [1.94, 1.97, 31.7], [0.01, 1.48, 31.34], [1.93, 6.58, 7.45], [3.87, 7.14, 7.19], [3.87, 9.94, 7.91], [3.87, 8.36, 9.01], [1.94, 7.63, 9.12], [0.0, 9.78, 10.52], [3.87, 7.11, 10.92], [1.94, 6.5, 11.12], [0.0, 8.87, 12.33], [1.94, 8.28, 12.47], [1.94, 5.6, 12.94], [1.94, 7.14, 14.29], [0.0, 7.81, 14.29], [1.94, 5.6, 15.63], [1.94, 8.28, 16.1], [0.0, 8.87, 16.24], [1.94, 6.49, 17.47], [0.0, 7.08, 17.61], [3.87, 9.76, 18.08], [3.87, 8.22, 19.42], [1.94, 7.55, 19.42], [3.87, 9.76, 20.77], [0.0, 7.08, 21.23], [1.94, 6.49, 21.37], [0.0, 8.87, 22.61], [1.94, 8.28, 22.75], [1.94, 5.6, 23.21], [1.94, 7.14, 24.56], [0.0, 7.81, 24.56], [1.94, 5.6, 25.9], [1.94, 8.28, 26.37], [0.0, 8.87, 26.51], [1.94, 6.52, 27.7], [3.87, 7.11, 27.91], [0.01, 9.79, 28.34], [0.0, 8.39, 29.8], [1.94, 7.62, 29.72], [3.87, 9.87, 31.01], [3.87, 7.04, 31.74], [1.94, 6.53, 31.35], [2.01, 0.67, 56.81], [2.01, 2.92, 54.73], [0.07, 19.97, 54.73], [2.0, 18.82, 53.28], [0.07, 1.78, 53.26], [2.0, 0.61, 51.79], [0.07, 17.7, 51.79], [0.07, 19.95, 49.47], [2.01, 2.88, 49.47], [0.07, 1.75, 47.09], [2.01, 18.81, 47.09], [0.07, 4.02, 45.63], [2.01, 0.6, 45.63], [0.07, 19.94, 44.17], [2.01, 2.88, 44.17], [2.01, 18.81, 41.79], [0.07, 1.74, 41.79], [2.0, 0.6, 39.49], [0.07, 3.96, 39.46], [2.0, 2.87, 37.89], [0.07, 19.89, 38.03], [2.0, 18.71, 36.63], [0.06, 1.65, 36.5], [1.99, 0.23, 34.37], [2.01, 7.49, 56.81], [2.01, 9.74, 54.73], [0.07, 6.32, 54.73], [2.0, 5.16, 53.28], [0.07, 8.61, 53.26], [2.0, 7.44, 51.79], [0.07, 4.04, 51.79], [0.07, 6.29, 49.47], [2.01, 9.71, 49.47], [0.07, 8.57, 47.09], [2.01, 5.16, 47.09], [0.07, 10.84, 45.63], [2.01, 7.43, 45.63], [0.07, 6.29, 44.17], [2.01, 9.7, 44.17], [2.01, 5.16, 41.79], [0.07, 8.57, 41.79], [2.01, 7.41, 39.56], [0.07, 10.85, 39.59], [2.01, 9.72, 38.11], [0.07, 6.25, 38.03], [2.0, 5.2, 36.57], [0.07, 8.6, 36.72], [2.02, 7.84, 34.52], [2.01, 14.32, 56.81], [2.01, 16.57, 54.73], [0.07, 13.15, 54.73], [2.0, 11.99, 53.28], [0.07, 15.44, 53.26], [2.0, 14.27, 51.79], [0.07, 10.87, 51.79], [0.07, 13.12, 49.47], [2.01, 16.53, 49.47], [0.07, 15.4, 47.09], [2.01, 11.99, 47.09], [0.07, 17.67, 45.63], [2.01, 14.26, 45.63], [0.07, 13.12, 44.17], [2.01, 16.53, 44.17], [2.01, 11.98, 41.79], [0.07, 15.4, 41.79], [2.01, 14.23, 39.53], [0.07, 17.62, 39.53], [2.01, 16.49, 38.01], [0.07, 13.08, 38.02], [2.01, 11.92, 36.61], [0.07, 15.33, 36.57], [2.01, 14.14, 34.36]], "relaxed_positions_A": [[3.87, 11.7, 7.45], [1.93, 12.26, 7.19], [1.94, 15.06, 7.91], [1.94, 13.48, 9.01], [3.87, 12.75, 9.12], [1.94, 14.9, 10.52], [1.94, 12.23, 10.92], [0.0, 11.62, 11.12], [1.94, 13.99, 12.33], [0.0, 13.4, 12.47], [0.0, 10.72, 12.94], [0.0, 12.26, 14.29], [1.94, 12.93, 14.29], [0.0, 10.72, 15.63], [0.0, 13.4, 16.1], [1.94, 13.99, 16.24], [3.87, 11.61, 17.47], [1.94, 12.2, 17.61], [1.94, 14.88, 18.08], [1.94, 13.34, 19.42], [0.0, 12.67, 19.42], [1.94, 14.88, 20.77], [1.94, 12.2, 21.23], [3.87, 11.61, 21.37], [1.94, 13.99, 22.61], [0.0, 13.4, 22.75], [0.0, 10.72, 23.21], [0.0, 12.26, 24.56], [1.94, 12.93, 24.56], [0.0, 10.72, 25.9], [0.0, 13.4, 26.37], [1.94, 13.99, 26.51], [0.0, 11.64, 27.72], [1.94, 12.22, 27.93], [1.94, 14.9, 28.34], [1.94, 13.54, 29.83], [0.0, 12.75, 29.76], [1.94, 15.04, 31.04], [1.94, 12.23, 31.69], [0.0, 11.69, 31.43], [1.93, 16.82, 7.45], [3.87, 17.38, 7.19], [3.87, 20.18, 7.91], [3.87, 18.6, 9.01], [1.94, 17.87, 9.12], [0.0, 20.02, 10.52], [3.87, 17.35, 10.92], [1.94, 16.74, 11.12], [0.0, 19.11, 12.33], [1.94, 18.52, 12.47], [1.94, 15.84, 12.94], [1.94, 17.38, 14.29], [0.0, 18.05, 14.29], [1.94, 15.84, 15.63], [1.94, 18.52, 16.1], [0.0, 19.11, 16.24], [1.94, 16.73, 17.47], [0.0, 17.32, 17.61], [3.87, 20.0, 18.08], [3.87, 18.46, 19.42], [1.94, 17.79, 19.42], [3.87, 20.0, 20.77], [0.0, 17.32, 21.23], [1.94, 16.73, 21.37], [0.0, 19.11, 22.61], [1.94, 18.52, 22.75], [1.94, 15.84, 23.21], [1.94, 17.38, 24.56], [0.0, 18.05, 24.56], [1.94, 15.84, 25.9], [1.94, 18.52, 26.37], [0.0, 19.11, 26.51], [1.94, 16.76, 27.72], [3.87, 17.34, 27.93], [-0.0, 20.02, 28.33], [-0.0, 18.66, 29.83], [1.94, 17.88, 29.75], [0.0, 20.17, 31.03], [-0.0, 17.38, 31.66], [1.94, 16.85, 31.42], [3.87, 1.46, 7.45], [1.93, 2.02, 7.19], [1.94, 4.82, 7.91], [1.94, 3.24, 9.01], [3.87, 2.51, 9.12], [1.94, 4.66, 10.52], [1.94, 1.99, 10.92], [0.0, 1.38, 11.12], [1.94, 3.75, 12.33], [0.0, 3.16, 12.47], [0.0, 0.48, 12.94], [0.0, 2.02, 14.29], [1.94, 2.69, 14.29], [0.0, 0.48, 15.63], [0.0, 3.16, 16.1], [1.94, 3.75, 16.24], [3.87, 1.37, 17.47], [1.94, 1.96, 17.61], [1.94, 4.64, 18.08], [1.94, 3.1, 19.42], [0.0, 2.43, 19.42], [1.94, 4.64, 20.77], [1.94, 1.96, 21.23], [3.87, 1.37, 21.37], [1.94, 3.75, 22.61], [0.0, 3.16, 22.75], [0.0, 0.48, 23.21], [0.0, 2.02, 24.56], [1.94, 2.69, 24.56], [0.0, 0.48, 25.9], [0.0, 3.16, 26.37], [1.94, 3.75, 26.51], [0.0, 1.4, 27.7], [1.94, 1.97, 27.9], [1.94, 4.66, 28.31], [1.94, 3.26, 29.78], [0.0, 2.5, 29.7], [1.93, 4.77, 30.95], [1.94, 2.0, 31.63], [0.0, 1.5, 31.38], [1.93, 6.58, 7.45], [3.87, 7.14, 7.19], [3.87, 9.94, 7.91], [3.87, 8.36, 9.01], [1.94, 7.63, 9.12], [0.0, 9.78, 10.52], [3.87, 7.11, 10.92], [1.94, 6.5, 11.12], [0.0, 8.87, 12.33], [1.94, 8.28, 12.47], [1.94, 5.6, 12.94], [1.94, 7.14, 14.29], [0.0, 7.81, 14.29], [1.94, 5.6, 15.63], [1.94, 8.28, 16.1], [0.0, 8.87, 16.24], [1.94, 6.49, 17.47], [0.0, 7.08, 17.61], [3.87, 9.76, 18.08], [3.87, 8.22, 19.42], [1.94, 7.55, 19.42], [3.87, 9.76, 20.77], [0.0, 7.08, 21.23], [1.94, 6.49, 21.37], [0.0, 8.87, 22.61], [1.94, 8.28, 22.75], [1.94, 5.6, 23.21], [1.94, 7.14, 24.56], [0.0, 7.81, 24.56], [1.94, 5.6, 25.9], [1.94, 8.28, 26.37], [0.0, 8.87, 26.51], [1.94, 6.52, 27.7], [3.87, 7.1, 27.92], [-0.0, 9.78, 28.33], [-0.0, 8.4, 29.81], [1.94, 7.63, 29.73], [3.87, 9.9, 31.0], [3.87, 7.09, 31.65], [1.93, 6.55, 31.37], [2.0, 0.65, 56.82], [2.0, 2.9, 54.74], [0.07, 19.95, 54.74], [2.0, 18.8, 53.29], [0.06, 1.76, 53.27], [2.0, 0.59, 51.8], [0.07, 17.67, 51.8], [0.07, 19.93, 49.48], [2.01, 2.86, 49.48], [0.07, 1.72, 47.1], [2.01, 18.79, 47.1], [0.07, 4.0, 45.64], [2.01, 0.58, 45.64], [0.07, 19.92, 44.18], [2.0, 2.86, 44.18], [2.01, 18.79, 41.8], [0.07, 1.72, 41.8], [2.0, 0.59, 39.41], [0.07, 3.94, 39.39], [2.0, 2.86, 37.88], [0.07, 19.87, 37.99], [2.0, 18.7, 36.56], [0.06, 1.65, 36.45], [1.99, 0.28, 34.39], [2.0, 7.47, 56.82], [2.0, 9.72, 54.74], [0.07, 6.3, 54.74], [2.0, 5.14, 53.29], [0.06, 8.59, 53.27], [2.0, 7.42, 51.8], [0.07, 4.02, 51.8], [0.07, 6.27, 49.48], [2.01, 9.69, 49.48], [0.07, 8.55, 47.1], [2.01, 5.14, 47.1], [0.07, 10.82, 45.64], [2.01, 7.41, 45.64], [0.07, 6.27, 44.18], [2.0, 9.68, 44.18], [2.01, 5.13, 41.8], [0.07, 8.55, 41.8], [2.01, 7.39, 39.47], [0.07, 10.84, 39.49], [2.01, 9.7, 38.05], [0.07, 6.23, 37.99], [2.01, 5.16, 36.5], [0.07, 8.57, 36.64], [2.02, 7.66, 34.53], [2.0, 14.3, 56.82], [2.0, 16.55, 54.74], [0.07, 13.12, 54.74], [2.0, 11.97, 53.29], [0.06, 15.42, 53.27], [2.0, 14.24, 51.8], [0.07, 10.85, 51.8], [0.07, 13.1, 49.48], [2.01, 16.51, 49.48], [0.07, 15.38, 47.1], [2.01, 11.96, 47.1], [0.07, 17.65, 45.64], [2.01, 14.24, 45.64], [0.07, 13.1, 44.18], [2.0, 16.51, 44.18], [2.01, 11.96, 41.8], [0.07, 15.37, 41.8], [2.01, 14.21, 39.43], [0.07, 17.61, 39.44], [2.01, 16.47, 37.96], [0.07, 13.06, 37.96], [2.01, 11.9, 36.53], [0.07, 15.33, 36.5], [2.0, 14.13, 34.34]], "largest_force_eV_per_A": 0.035}, "notes_on_the_results": {"warnings": ["The slab of Ta₃N₅ carries a field, by which its levels are put 0.18 eV lower at the interface than in its middle. The values are less sure for that.", "Alone, the slab of RbLuS₂ has states deep in its gap, as a face that isn't fully reconstructed does. Its bare levels, the dipole and the work may therefore be far from a real surface's, and so may the line-up where the crystals hardly bond.", "In r²SCAN's narrower gaps the two crystals' bands overlap, so charge that passes between them may make the offsets too small."]}, "run_times": ["structure search with the learned potential PET-MAD and D3 (232 atoms): 529 s on 16 vCPUs (AMD EPYC).", "r²SCAN+rVV10 potentials and edges of a bulk crystal in our DFT code (16 atoms): 6 s on 16 vCPUs (AMD EPYC).", "HSE06 band edges of a bulk crystal in our DFT code (16 atoms): 13 s on 16 vCPUs (AMD EPYC).", "r²SCAN+rVV10 potentials and edges of a bulk crystal in our DFT code (4 atoms): 9 s on 16 vCPUs (AMD EPYC).", "HSE06 band edges of a bulk crystal in our DFT code (4 atoms): 22 s on 16 vCPUs (AMD EPYC).", "r²SCAN+rVV10 relaxation of a slab in our DFT code, 2 runs (72 to 232 atoms): 163 to 14,216 s each on 16 vCPUs (AMD EPYC).", "r²SCAN+rVV10 single point of a slab in our DFT code (232 atoms): 1,685 s on 60 vCPUs (AMD EPYC).", "r²SCAN+rVV10 relaxation of a slab in our DFT code (160 atoms): 215 s on 16 vCPUs (AMD EPYC).", "r²SCAN+rVV10 single point of a slab in our DFT code (160 atoms): 162 s on 16 vCPUs (Intel Xeon).", "r²SCAN+rVV10 single point of a slab in our DFT code (72 atoms): 273 s on 16 vCPUs (Intel Xeon)."]}